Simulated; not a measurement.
{"formula": "Cu4Ga3AlSe8", "space_group": "P1", "property": "effective masses", "method": {"name": "r²SCAN without spin–orbit coupling or phonons, as the bare bands' conductivity masses, averaged over each edge's carriers at 300 K", "program": "The DFT code and BoltzTraP2 26.3.1"}, "notes": ["A carrier's mass is the harmonic mean over directions.", "The distance to the next band is the least at one k-point, among the states within 0.1 eV of the edge.", "The calculated cell is nearly 2 copies of a smaller one. That folds the bands, so the next band can be the same one, brought from another wavevector.", "The remaining notes are on the crystal's structure and ground state.", "r²SCAN puts Cu's and Ag's filled d levels too high, so such a compound's gap is typically 0.6 to 1.1 eV too narrow, and can close."], "caution": "Some of these results are doubtful; see the notes after them.", "values": {"electron_mass_mₑ": 0.12, "electron_masses_by_direction_mₑ": {"at 33° from the normal to the ac plane": 0.11, "at 28° from the normal to the ab plane": 0.12, "at 11° from a": 0.12}, "electron_density_of_states_mass_mₑ": 0.11, "effective_density_of_conduction_states_at_300_K_per_cm3": 8.8e+17, "distance_to_the_next_conduction_band_eV": 1.29, "hole_mass_mₑ": 0.71, "hole_masses_by_direction_mₑ": {"at 33° from the normal to the ac plane": 0.54, "at 10° from a": 0.83, "at 27° from the normal to the ab plane": 0.84}, "hole_density_of_states_mass_mₑ": 0.8, "effective_density_of_valence_states_at_300_K_per_cm3": 1.8e+19, "distance_to_the_next_valence_band_eV": 0.05}, "structure": {"cell": {"a": 5.605, "b": 6.813, "c": 10.452, "alpha": 89.42, "beta": 74.45, "gamma": 65.71}, "sites": [["Cu", "1a", 0, 0, 0], ["Cu", "1a", 0.1232, 0.1251, 0.6245], ["Cu", "1a", 0.4986, 0.4992, 0.4999], ["Cu", "1a", 0.6257, 0.624, 0.1252], ["Ga", "1a", 0.3736, 0.3749, 0.8749], ["Ga", "1a", 0.7487, 0.7499, 0.7501], ["Ga", "1a", 0.8751, 0.8743, 0.3748], ["Al", "1a", 0.2499, 0.2493, 0.2497], ["Se", "1a", 0.0655, 0.812, 0.5624], ["Se", "1a", 0.1893, 0.9377, 0.1865], ["Se", "1a", 0.3076, 0.0626, 0.812], ["Se", "1a", 0.435, 0.1882, 0.4369], ["Se", "1a", 0.5621, 0.3117, 0.0637], ["Se", "1a", 0.688, 0.4356, 0.6857], ["Se", "1a", 0.8131, 0.5594, 0.3124], ["Se", "1a", 0.9346, 0.6895, 0.9395]], "relaxed_in": "r²SCAN", "starting_structure": "a guess, made by putting other elements into another crystal's structure, and relaxing or resizing it with learned potentials"}, "ground_state": {"method": "r²SCAN", "program": "dft", "energy_above_hull_meV_per_atom": 1, "magnetic_order": "none"}, "notes_on_the_results": {"notes": ["The gap of these bands, 0.77 eV, is well under HSE06's with spin–orbit coupling, 1.53, so a light band's mass is probably too light."], "on_the_method": {"known_error": "These bands' gap is far from HSE06's, which our tests don't cover, and a light band's mass can then be off by a factor of two or more."}}, "run_times": {"this_property": ["r²SCAN single point with band energies, 5 runs (16 atoms, 80 k-points): from 30 s (bands at 86 k-points) to 65 s (bands at 297 k-points) on 16 vCPUs (AMD EPYC), summing to 4.4 min.", "BoltzTraP2, band interpolation and Boltzmann transport (16 atoms, 5 bands, 622 irreducible k-points): 7 s on 4 vCPUs (Intel Xeon).", "Together these used 71 vCPU-minutes."]}}